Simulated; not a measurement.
{"material": "P4₂/mnm TaO₂(100) on F-43m GaAs(110)", "family": "metals on semiconductors and insulators", "design": {"substrate": "GaAs", "film": "TaO2", "fit": 1}, "method": "One abrupt interface between two stoichiometric slabs in vacuum, at 0 K, with the film strained to the substrate. Indices are on the axes of each space group's standard setting. Each crystal was relaxed beforehand in r²SCAN+rVV10 in VASP. The learned potential PET-MAD ranked its faces and endings, and with D3 chose the arrangement, and but for magnetic metals and some other magnets set the film's thinning and inner displacements and each slab's far face, which DFT holds as they are. r²SCAN+rVV10 in our DFT code (PAW, 480 eV, dipole correction) relaxed up to 6 Å on each side of the interface, and the same atoms of each slab alone, for up to three pairs of endings. The values are those of the pair with the highest work of separation less the cost of its two cuts, which is the potential's less what the bare slabs gain in DFT. That pair's bare film is then compared, by its shape, with a table, made once beforehand, of the substrates that this library's calculations relaxed for the same cut of its face. Here the most like of them lies clearly above the lowest in a cell that tiles this one, of those with no more paired anions. So the film is also started from that lowest slab, strained to fit, and relaxed and run in the same way as the search's. It ends 0.07 J/m² lower, so the work of separation, the film's bare levels and the dipole are that film's. Band edges are those of the unstrained bulk crystals in HSE06, plus any spin–orbit shift, lined up by the atoms' potentials in each slab's middle, and followed to the interface along any field there. The spin–orbit shifts of GaAs are from r²SCAN in VASP.", "check_against_measurements": {"summary": "The barriers were compared with published measurements on 249 pairs, whatever face was measured and with a pair's two barriers related by its measured gap, and were 0.45 eV off for electrons and 0.53 for holes (root mean square), with the largest misses on wide gaps. Their differences between two substrates under one metal beat predicting none, though for electrons only narrowly without the gaps of over 5 eV, but those between two metals on one substrate didn't: they were 0.44 eV off against 0.38, though 70% of those measured at 0.2 eV or more had the right sign. The works were compared with those of 62 pairs, mostly from liquid drops on ceramics or glass and then raised by 28% (the median by which the solid metals' calculated surface energies exceed their liquids' measured surface tensions), and were 0.76 J/m² too high on average, most of all on nitrides, SiC and diamond, and their differences were worse than predicting none (1.04 against 0.54 J/m²). The dipole is unchecked. Where two metals' barriers were calculated to differ by 0.65 eV or more, the measured difference was typically a third of that, so a ranking of metals is the calculation's, and may not hold in real contacts. The 25 electron barriers that were calculated at 0.6 eV or less, with 1.5 eV or more for holes, were 0.5 eV too low on average. About a fifth of the library was added after this comparison: most of its magnets, ordered alloys and semimetals, every crystal of over 24 atoms, and those with Pr, Nd or a noble gas. Eleven electron barriers with those metals, seven of them Cr's, were then 0.77 eV off, or 0.43 without Cr on BN, which was 2.2 eV too low. Three more were stopped unfinished.", "properties": {"electron barrier": {"bar": "missed, with an error in a change of substrate of 0.63 eV, against a bar of 0.40 and 1.31 for predicting no change", "least_change_taken_as_resolved": "0.65 eV"}, "hole barrier": {"bar": "missed, with an error in a change of substrate of 0.80 eV, against a bar of 0.40 and 1.71 for predicting no change", "least_change_taken_as_resolved": "0.8 eV"}}, "failed": {"a barrier's change between two metals on one substrate": "an error of 0.44 eV, against a bar of 0.40 and 0.38 for predicting no change", "work of separation": "an error in a change of 1.04 J/m², against a bar of 0.45 and 0.54 for predicting no change"}}, "known_limit": "Against measurements of liquid metals on crystals with a gap, this method's works of separation did worse than predicting no change. They are those of ideal, clean faces, and can be many times the measured ones, above all on diamond, SiC and nitrides. Our DFT code often warns that a k-mesh, which is shifted off Γ, lacks the crystal's symmetry. For 107 bulk crystals with that warning, the HSE06 gaps were within 0.1 eV of VASP's. Its effect on the slabs is untested.", "warnings": ["Nothing tests how far the two crystals would react in time, or whether this interface could be grown. Other faces, endings or oxygen contents can give very different values."], "caution": "Some of these results are doubtful; see the notes after them.", "substrate": {"formula": "GaAs", "space_group": "F-43m", "lattice_lengths_A": [5.65, 5.65, 5.65], "face": "(110)", "cells_in_the_ending": 1, "outer_planes_before_relaxing": "GaAs, GaAs at 2.0 Å", "on_the_relaxed_bare_face": "each element's outermost atom lies at a depth of 0.0 Å for As and 0.7 Å for Ga", "hse06_gap_eV": 1.31, "r2scan_rvv10_gap_without_spin_orbit_coupling_eV": 1.02, "spin_orbit_coupling_included": true, "bare_ionisation_energy_eV": 5.17, "bare_electron_affinity_eV": 3.86}, "film": {"formula": "TaO2", "space_group": "P4_2/mnm", "lattice_lengths_A": [4.948, 4.948, 2.853], "face": "(100)", "cells_in_the_ending": 1, "outer_planes_before_relaxing": "O, Ta at 1.1 Å, O at 2.1 Å, O at 2.5 Å", "on_the_relaxed_bare_face": "each element's outermost atom lies at a depth of 0.0 Å for O and 1.0 Å for Ta", "note": "The lattice lengths are the unstrained crystal's, and the bare levels the strained film's.", "bare_work_function_eV": 4.46}, "fit": "8 cells of TaO₂(100) on 5 of GaAs(110), with [001] along [001], in 112.9 Å² and 240 atoms; the film is strained by +0.9% and −1.0% in the plane and −0.1% along its normal", "values": {"electron_barrier_eV": 1.03, "hole_barrier_eV": 0.27, "work_of_separation_J_per_m2": 0.33, "shortest_distance_across_A": 1.98, "interface_dipole_eV": null}, "standard_errors": {}, "definitions": {"electron_barrier_eV": "The substrate's conduction edge less the Fermi level.", "hole_barrier_eV": "The Fermi level less the substrate's valence edge.", "work_of_separation_J_per_m2": "The energy to part the interface into two relaxed slabs, with the film still strained.", "shortest_distance_across_A": "The shortest distance between an atom of the substrate and one of the film.", "interface_dipole_eV": "How far joining raises the film's levels against the substrate's, from where a common vacuum level puts them."}, "search": ["the learned potential PET-MAD, with D3's dispersion, relaxed 32 placings, and has a work of separation of 0.25 J/m² for this one, against its own bare slabs", "GaAs ends, before relaxing and in one cell of its face, in GaAs, GaAs at 2.0 Å", "TaO₂ ends, before relaxing and in one cell of its face, in O, Ta at 1.1 Å, O at 2.1 Å, O at 2.5 Å"], "other_endings": [], "bonding": "shortest distance across 1.98 Å (O–Ga, the film's atom first); contacts within 1.17 times their covalent radii and 0.7 Å of both atoms' shortest: O–Ga 2.7 per nm² at 1.98–1.99 Å, Ta–As 4.4 per nm² at 2.63–3.19 Å, Ta–Ga 0.9 per nm² at 2.98 Å", "structure": {"cell_A": [[0.0, 5.65, 0.0], [-19.975, 0.0, 0.0], [0.0, 0.0, 50.4]], "symbols": "Ga As Ga As Ga As Ga As Ga As Ga As Ga As Ga As Ga As Ga As Ga As Ga As Ga As Ga As Ga As Ga As Ga As Ga As Ga As Ga As Ga As Ga As Ga As Ga As Ga As Ga As Ga As Ga As Ga As Ga As Ga As Ga As Ga As Ga As Ga As Ga As Ga As Ga As Ga As Ga As Ga As Ga As Ga As Ga As Ga As Ga As Ga As Ga As Ga As Ga As Ga As Ga As Ga As Ga As Ga As Ga As Ga As Ga As Ga As Ga As O Ta O O Ta O O Ta O O Ta O O Ta O O Ta O O Ta O O Ta O O Ta O O Ta O O Ta O O Ta O O Ta O O Ta O O Ta O O Ta O O Ta O O Ta O O Ta O O Ta O O Ta O O Ta O O Ta O O Ta O O Ta O O Ta O O Ta O O Ta O O Ta O O Ta O O Ta O O Ta O O Ta O O Ta O O Ta O O Ta O O Ta O O Ta O O Ta O O Ta O", "substrate_atoms": 120, "positions_from_the_learned_potential_A": [[-13.99, 2.42, 7.98], [-15.99, 1.23, 7.31], [-15.98, 0.01, 9.46], [-13.98, 4.25, 9.56], [-13.98, 2.81, 11.56], [-15.98, 1.39, 11.53], [-15.98, 0.0, 13.54], [-13.98, 4.24, 13.54], [-13.98, 2.82, 15.54], [-15.98, 1.41, 15.54], [-15.98, 0.0, 17.54], [-13.98, 4.24, 17.54], [-13.98, 2.82, 19.54], [-15.98, 1.41, 19.54], [-15.98, 0.0, 21.53], [-13.98, 4.24, 21.53], [-13.98, 2.82, 23.53], [-15.98, 1.41, 23.53], [-15.98, 0.0, 25.55], [-13.97, 4.27, 25.47], [-13.9, 2.76, 27.36], [-15.89, 1.4, 27.57], [-15.63, 5.39, 29.36], [-13.55, 4.21, 29.24], [-9.99, 2.42, 7.98], [-11.99, 1.23, 7.31], [-11.99, 0.01, 9.46], [-9.99, 4.25, 9.56], [-9.99, 2.81, 11.56], [-11.99, 1.39, 11.53], [-11.98, 0.0, 13.54], [-9.99, 4.24, 13.54], [-9.99, 2.82, 15.54], [-11.98, 1.41, 15.54], [-11.98, 0.0, 17.54], [-9.99, 4.24, 17.54], [-9.99, 2.82, 19.54], [-11.98, 1.41, 19.54], [-11.98, 0.0, 21.53], [-9.99, 4.24, 21.53], [-9.99, 2.82, 23.53], [-11.98, 1.41, 23.53], [-11.94, 0.0, 25.53], [-10.0, 4.22, 25.54], [-10.12, 3.01, 27.69], [-11.94, 1.42, 27.52], [-12.13, 0.51, 29.79], [-10.17, 4.62, 29.66], [-6.0, 2.42, 7.98], [-8.0, 1.23, 7.31], [-7.99, 0.01, 9.46], [-6.0, 4.25, 9.56], [-5.99, 2.81, 11.56], [-7.99, 1.39, 11.53], [-7.99, 0.0, 13.54], [-5.99, 4.24, 13.54], [-5.99, 2.82, 15.54], [-7.99, 1.41, 15.54], [-7.99, 0.0, 17.54], [-5.99, 4.24, 17.54], [-5.99, 2.82, 19.54], [-7.99, 1.41, 19.54], [-7.99, 0.0, 21.53], [-5.99, 4.24, 21.53], [-5.99, 2.82, 23.53], [-7.99, 1.41, 23.53], [-8.05, 0.0, 25.49], [-6.01, 4.26, 25.48], [-6.05, 2.75, 27.38], [-8.13, 1.56, 27.36], [-8.01, 5.52, 29.0], [-6.3, 3.9, 29.44], [-2.0, 2.42, 7.98], [-4.0, 1.23, 7.31], [-4.0, 0.01, 9.46], [-2.0, 4.25, 9.56], [-2.0, 2.81, 11.56], [-4.0, 1.39, 11.53], [-3.99, 0.0, 13.54], [-2.0, 4.24, 13.54], [-2.0, 2.82, 15.54], [-3.99, 1.41, 15.54], [-3.99, 0.0, 17.54], [-2.0, 4.24, 17.54], [-2.0, 2.82, 19.54], [-3.99, 1.41, 19.54], [-3.99, 0.0, 21.53], [-2.0, 4.24, 21.53], [-2.0, 2.82, 23.53], [-3.99, 1.41, 23.53], [-3.97, 5.62, 25.5], [-1.99, 4.18, 25.58], [-2.04, 2.74, 27.62], [-4.07, 1.34, 27.5], [-4.25, 5.23, 29.17], [-2.06, 4.1, 29.61], [-17.98, 2.42, 7.98], [-0.01, 1.23, 7.31], [-0.0, 0.01, 9.46], [-17.98, 4.25, 9.56], [-17.98, 2.81, 11.56], [-0.0, 1.39, 11.53], [-19.97, 0.0, 13.54], [-17.98, 4.24, 13.54], [-17.98, 2.82, 15.54], [0.0, 1.41, 15.54], [0.0, 0.0, 17.54], [-17.98, 4.24, 17.54], [-17.98, 2.82, 19.54], [-19.97, 1.41, 19.54], [0.0, 0.0, 21.53], [-17.98, 4.24, 21.53], [-17.98, 2.82, 23.53], [0.0, 1.41, 23.53], [-19.97, 5.64, 25.56], [-17.97, 4.21, 25.56], [-17.9, 2.77, 27.57], [-19.95, 1.41, 27.58], [-19.95, 5.36, 29.32], [-17.74, 4.21, 29.52], [-8.39, 5.36, 43.09], [-8.76, 3.95, 41.82], [-5.04, 5.36, 41.07], [-7.39, 3.94, 40.5], [-6.25, 5.35, 39.43], [-5.09, 3.94, 38.44], [-7.63, 5.36, 38.04], [-8.73, 3.95, 36.97], [-4.84, 5.37, 35.98], [-7.29, 3.94, 35.65], [-6.22, 5.26, 34.53], [-4.96, 3.99, 33.45], [-7.62, 5.26, 33.21], [-8.56, 4.13, 31.77], [-4.35, 5.46, 31.13], [-3.39, 5.36, 43.09], [-3.77, 3.95, 41.82], [-0.04, 5.36, 41.07], [-2.4, 3.94, 40.5], [-1.26, 5.35, 39.43], [-0.1, 3.94, 38.44], [-2.64, 5.36, 38.04], [-3.73, 3.95, 36.97], [-19.87, 5.36, 36.01], [-2.43, 3.96, 35.52], [-1.22, 5.25, 34.54], [-19.94, 3.96, 33.52], [-2.39, 5.4, 32.9], [-3.53, 3.87, 32.1], [-19.7, 5.42, 31.29], [-18.38, 5.36, 43.09], [-18.75, 3.95, 41.82], [-15.03, 5.36, 41.07], [-17.38, 3.94, 40.5], [-16.24, 5.35, 39.43], [-15.08, 3.94, 38.44], [-17.62, 5.36, 38.04], [-18.71, 3.95, 36.97], [-14.89, 5.35, 36.01], [-17.41, 3.91, 35.49], [-16.18, 5.25, 34.5], [-15.01, 3.95, 33.46], [-17.46, 5.3, 32.89], [-18.63, 3.81, 32.04], [-15.07, 5.5, 31.28], [-13.38, 5.36, 43.09], [-13.76, 3.95, 41.82], [-10.03, 5.36, 41.07], [-12.39, 3.94, 40.5], [-11.24, 5.35, 39.43], [-10.09, 3.94, 38.44], [-12.63, 5.36, 38.04], [-13.72, 3.95, 36.97], [-9.83, 5.35, 35.9], [-12.38, 3.91, 35.51], [-11.23, 5.22, 34.43], [-10.05, 3.95, 33.26], [-12.63, 5.3, 32.99], [-13.76, 4.02, 31.85], [-7.79, 0.19, 30.93], [-8.39, 2.54, 43.09], [-8.76, 1.12, 41.82], [-5.04, 2.54, 41.07], [-7.39, 1.12, 40.5], [-6.25, 2.53, 39.43], [-5.09, 1.11, 38.44], [-7.63, 2.53, 38.04], [-8.73, 1.12, 36.97], [-4.83, 2.52, 35.94], [-7.28, 1.16, 35.53], [-6.21, 2.67, 34.53], [-5.16, 1.14, 33.59], [-7.5, 2.59, 33.0], [-8.72, 1.19, 32.29], [-4.1, 2.4, 30.95], [-3.39, 2.54, 43.09], [-3.77, 1.12, 41.82], [-0.04, 2.54, 41.07], [-2.4, 1.12, 40.5], [-1.26, 2.53, 39.43], [-0.1, 1.11, 38.44], [-2.64, 2.53, 38.04], [-3.73, 1.12, 36.97], [-19.88, 2.53, 36.03], [-2.35, 1.13, 35.46], [-1.21, 2.66, 34.57], [-0.06, 1.14, 33.78], [-2.28, 2.46, 32.88], [-3.73, 1.17, 32.36], [-19.31, 2.31, 31.01], [-18.38, 2.54, 43.09], [-18.75, 1.12, 41.82], [-15.03, 2.54, 41.07], [-17.38, 1.12, 40.5], [-16.24, 2.53, 39.43], [-15.08, 1.11, 38.44], [-17.62, 2.53, 38.04], [-18.71, 1.12, 36.97], [-14.88, 2.53, 36.0], [-17.35, 1.12, 35.45], [-16.16, 2.61, 34.5], [-15.0, 1.09, 33.71], [-17.35, 2.46, 32.84], [-18.78, 1.1, 32.39], [-14.79, 2.47, 31.27], [-13.38, 2.54, 43.09], [-13.76, 1.12, 41.82], [-10.03, 2.54, 41.07], [-12.39, 1.12, 40.5], [-11.24, 2.53, 39.43], [-10.09, 1.11, 38.44], [-12.63, 2.53, 38.04], [-13.72, 1.12, 36.97], [-9.83, 2.54, 35.85], [-12.32, 1.13, 35.45], [-11.23, 2.63, 34.41], [-10.27, 1.08, 33.43], [-12.6, 2.61, 32.8], [-13.81, 1.12, 32.12], [-9.28, 2.41, 31.04]], "relaxed_positions_A": [[-13.99, 2.42, 7.98], [-15.99, 1.23, 7.31], [-15.98, 0.01, 9.46], [-13.98, 4.25, 9.56], [-13.98, 2.81, 11.56], [-15.98, 1.39, 11.53], [-15.98, 0.0, 13.54], [-13.98, 4.24, 13.54], [-13.98, 2.82, 15.54], [-15.98, 1.41, 15.54], [-15.98, 0.0, 17.54], [-13.98, 4.24, 17.54], [-13.98, 2.82, 19.54], [-15.98, 1.41, 19.54], [-15.98, 0.0, 21.53], [-13.98, 4.24, 21.53], [-13.98, 2.82, 23.53], [-15.98, 1.41, 23.53], [-15.99, -0.01, 25.51], [-13.96, 4.31, 25.45], [-13.85, 2.81, 27.33], [-15.9, 1.5, 27.46], [-15.67, 5.42, 29.11], [-13.59, 4.28, 29.21], [-9.99, 2.42, 7.98], [-11.99, 1.23, 7.31], [-11.99, 0.01, 9.46], [-9.99, 4.25, 9.56], [-9.99, 2.81, 11.56], [-11.99, 1.39, 11.53], [-11.98, 0.0, 13.54], [-9.99, 4.24, 13.54], [-9.99, 2.82, 15.54], [-11.98, 1.41, 15.54], [-11.98, 0.0, 17.54], [-9.99, 4.24, 17.54], [-9.99, 2.82, 19.54], [-11.98, 1.41, 19.54], [-11.98, 0.0, 21.53], [-9.99, 4.24, 21.53], [-9.99, 2.82, 23.53], [-11.98, 1.41, 23.53], [-11.92, 0.02, 25.53], [-10.0, 4.21, 25.56], [-10.09, 3.04, 27.75], [-11.92, 1.44, 27.53], [-12.11, 0.58, 29.84], [-10.17, 4.67, 29.69], [-6.0, 2.42, 7.98], [-8.0, 1.23, 7.31], [-7.99, 0.01, 9.46], [-6.0, 4.25, 9.56], [-5.99, 2.81, 11.56], [-7.99, 1.39, 11.53], [-7.99, 0.0, 13.54], [-5.99, 4.24, 13.54], [-5.99, 2.82, 15.54], [-7.99, 1.41, 15.54], [-7.99, 0.0, 17.54], [-5.99, 4.24, 17.54], [-5.99, 2.82, 19.54], [-7.99, 1.41, 19.54], [-7.99, 0.0, 21.53], [-5.99, 4.24, 21.53], [-5.99, 2.82, 23.53], [-7.99, 1.41, 23.53], [-8.05, -0.02, 25.48], [-6.01, 4.25, 25.5], [-6.06, 2.72, 27.39], [-8.13, 1.52, 27.37], [-7.96, 5.51, 29.05], [-6.3, 3.83, 29.48], [-2.0, 2.42, 7.98], [-4.0, 1.23, 7.31], [-4.0, 0.01, 9.46], [-2.0, 4.25, 9.56], [-2.0, 2.81, 11.56], [-4.0, 1.39, 11.53], [-3.99, 0.0, 13.54], [-2.0, 4.24, 13.54], [-2.0, 2.82, 15.54], [-3.99, 1.41, 15.54], [-3.99, 0.0, 17.54], [-2.0, 4.24, 17.54], [-2.0, 2.82, 19.54], [-3.99, 1.41, 19.54], [-3.99, 0.0, 21.53], [-2.0, 4.24, 21.53], [-2.0, 2.82, 23.53], [-3.99, 1.41, 23.53], [-3.98, 5.61, 25.51], [-2.0, 4.17, 25.59], [-2.06, 2.74, 27.65], [-4.07, 1.32, 27.54], [-4.29, 5.22, 29.24], [-2.06, 4.13, 29.63], [-17.98, 2.42, 7.98], [-0.01, 1.23, 7.31], [-0.0, 0.01, 9.46], [-17.98, 4.25, 9.56], [-17.98, 2.81, 11.56], [-0.0, 1.39, 11.53], [-19.97, 0.0, 13.54], [-17.98, 4.24, 13.54], [-17.98, 2.82, 15.54], [0.0, 1.41, 15.54], [0.0, 0.0, 17.54], [-17.98, 4.24, 17.54], [-17.98, 2.82, 19.54], [-19.97, 1.41, 19.54], [0.0, 0.0, 21.53], [-17.98, 4.24, 21.53], [-17.98, 2.82, 23.53], [0.0, 1.41, 23.53], [-19.99, 5.65, 25.56], [-17.98, 4.22, 25.56], [-17.95, 2.81, 27.58], [-19.97, 1.42, 27.6], [-19.97, 5.41, 29.39], [-17.74, 4.29, 29.52], [-8.34, 5.33, 43.14], [-8.72, 3.92, 41.86], [-4.99, 5.33, 41.12], [-7.34, 3.91, 40.54], [-6.2, 5.32, 39.47], [-5.04, 3.91, 38.49], [-7.59, 5.33, 38.08], [-8.68, 3.92, 37.01], [-4.81, 5.33, 36.01], [-7.25, 3.92, 35.72], [-6.21, 5.26, 34.57], [-4.97, 3.94, 33.47], [-7.64, 5.2, 33.28], [-8.49, 4.15, 31.77], [-4.38, 5.39, 31.21], [-3.35, 5.33, 43.14], [-3.72, 3.92, 41.86], [0.0, 5.33, 41.12], [-2.35, 3.91, 40.54], [-1.21, 5.32, 39.47], [-0.05, 3.91, 38.49], [-2.59, 5.33, 38.08], [-3.68, 3.92, 37.01], [-19.84, 5.37, 36.05], [-2.38, 3.95, 35.58], [-1.18, 5.22, 34.56], [-19.94, 3.91, 33.52], [-2.44, 5.37, 33.0], [-3.48, 3.77, 32.06], [-19.75, 5.36, 31.37], [-18.33, 5.33, 43.14], [-18.7, 3.92, 41.86], [-14.98, 5.33, 41.12], [-17.33, 3.91, 40.54], [-16.19, 5.32, 39.47], [-15.03, 3.91, 38.49], [-17.57, 5.33, 38.08], [-18.67, 3.92, 37.01], [-14.88, 5.32, 36.07], [-17.41, 3.88, 35.51], [-16.15, 5.21, 34.56], [-15.05, 3.89, 33.47], [-17.46, 5.25, 32.98], [-18.6, 3.74, 32.02], [-14.88, 5.46, 31.46], [-13.33, 5.33, 43.14], [-13.71, 3.92, 41.86], [-9.98, 5.33, 41.12], [-12.34, 3.91, 40.54], [-11.19, 5.32, 39.47], [-10.04, 3.91, 38.49], [-12.58, 5.33, 38.08], [-13.67, 3.92, 37.01], [-9.82, 5.33, 35.94], [-12.38, 3.87, 35.51], [-11.16, 5.2, 34.5], [-10.07, 3.93, 33.33], [-12.64, 5.23, 32.98], [-13.79, 3.94, 31.81], [-7.67, 0.24, 30.96], [-8.34, 2.51, 43.14], [-8.72, 1.1, 41.86], [-4.99, 2.51, 41.12], [-7.34, 1.09, 40.54], [-6.2, 2.5, 39.47], [-5.04, 1.09, 38.49], [-7.59, 2.51, 38.08], [-8.68, 1.09, 37.01], [-4.81, 2.5, 35.99], [-7.27, 1.14, 35.6], [-6.19, 2.65, 34.57], [-5.2, 1.13, 33.59], [-7.59, 2.57, 33.14], [-8.7, 1.19, 32.27], [-3.97, 2.31, 30.87], [-3.35, 2.51, 43.14], [-3.72, 1.1, 41.86], [0.0, 2.51, 41.12], [-2.35, 1.09, 40.54], [-1.21, 2.5, 39.47], [-0.05, 1.09, 38.49], [-2.59, 2.51, 38.08], [-3.68, 1.09, 37.01], [-19.83, 2.46, 36.07], [-2.32, 1.11, 35.55], [-1.15, 2.64, 34.63], [-0.02, 1.12, 33.76], [-2.3, 2.41, 33.01], [-3.75, 1.15, 32.39], [-19.17, 2.23, 30.93], [-18.33, 2.51, 43.14], [-18.7, 1.1, 41.86], [-14.98, 2.51, 41.12], [-17.33, 1.09, 40.54], [-16.19, 2.5, 39.47], [-15.03, 1.09, 38.49], [-17.57, 2.51, 38.08], [-18.67, 1.09, 37.01], [-14.84, 2.5, 36.04], [-17.32, 1.08, 35.52], [-16.14, 2.58, 34.58], [-14.97, 1.06, 33.77], [-17.34, 2.44, 32.92], [-18.75, 1.05, 32.39], [-14.72, 2.38, 31.31], [-13.33, 2.51, 43.14], [-13.71, 1.1, 41.86], [-9.98, 2.51, 41.12], [-12.34, 1.09, 40.54], [-11.19, 2.5, 39.47], [-10.04, 1.09, 38.49], [-12.58, 2.51, 38.08], [-13.67, 1.09, 37.01], [-9.8, 2.5, 35.91], [-12.32, 1.09, 35.48], [-11.15, 2.6, 34.49], [-10.27, 1.05, 33.43], [-12.58, 2.61, 32.87], [-13.7, 1.11, 32.3], [-9.29, 2.42, 31.06]], "largest_force_eV_per_A": 0.092}, "notes_on_the_results": {"warnings": ["The joined cell has rearranged, moving an atom of O in TaO₂ by 2.2 Å, and another search could end elsewhere.", "The joined cell is the search's own, and wasn't started again from the lower bare film, so it may not be the lowest. A lower one would have a higher work, and could have another line-up and dipole.", "The comparison with measurements had each search's own bare slabs and joined cell, so it doesn't test a work that is found this way."], "why_null": "Values of interface_dipole_eV that aren't known to be sound are left out."}, "run_times": ["structure search with the learned potential PET-MAD and D3 (240 atoms): 400 s on 16 vCPUs (Intel Xeon).", "r²SCAN+rVV10 potentials and edges of a bulk crystal in our DFT code (2 atoms): 9 s on 16 vCPUs (Intel Xeon).", "HSE06 band edges of a bulk crystal in our DFT code (2 atoms): 11 s on 16 vCPUs (Intel Xeon).", "r²SCAN+rVV10 relaxation of a slab in our DFT code (240 atoms): 1,877 s on 60 vCPUs (AMD EPYC).", "r²SCAN+rVV10 single point of a slab in our DFT code (240 atoms): 369 s on 60 vCPUs (AMD EPYC).", "r²SCAN+rVV10 relaxation of a slab in our DFT code, 2 runs (120 atoms): 138 to 421 s each on 16 vCPUs (AMD EPYC).", "r²SCAN+rVV10 single point of a slab in our DFT code, 2 runs (120 atoms): 122 to 198 s each on 16 vCPUs (AMD EPYC).", "r²SCAN+rVV10 relaxation of the film that starts from the table's slab in our DFT code (120 atoms): 241 s on 16 vCPUs (Intel Xeon).", "r²SCAN+rVV10 single point of the film that starts from the table's slab in our DFT code (120 atoms): 419 s on 16 vCPUs (Intel Xeon).", "HSE06 band edges of GaAs, at listed points and over the zone, in our DFT code (2 atoms): 12 s on 16 vCPUs (AMD EPYC)."]}